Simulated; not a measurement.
{"formula": "Ba2Ni4Ga3Sn", "space_group": "P-4m2", "property": "orbital make-up of the electronic states", "method": {"name": "r²SCAN, with Löwdin's projections of the states", "program": "our DFT code", "known_error": "In our tests on 61 crystals, our DFT code and VASP agreed within 0.05 eV on a centre and 1 point on a share nine times in ten, but another choice of orbitals often changes a share by 10 to 60% of itself, and typically moves a centre by 0.1 eV, or by 0.3 for an early metal's d and 0.7 for a metal's p."}, "notes": ["Our DFT code projects the states on free atoms' orbitals, made orthogonal by Löwdin's method, and our own script averages over energy, so counts and shares are approximate.", "A shell's centre is the mean energy of the middle 80% of its filled states, over all its element's atoms, and its marks are the means around their 10% and 90% points. Its count includes its share of the bonds, so a formally empty shell has one too.", "Energies are from the Fermi level, and states are counted down to −12 eV, or −17 for Ba 5p, Ga 4s, Ga 4p, Sn 5s and Sn 5p. A shell may have gaps between its marks, so its centre is a mean and needn't be a level. Weight in a distant band can pull a mark far out, and the centre too.", "Densities of states are of both spins, and are converged to about 5%, except beside narrow peaks and in dips. Those at the Fermi level are averaged over about 0.1 eV, so beside a steep edge they take in its tail.", "The rest of the states lies in shells that aren't named, such as most elements' outer s, or in no orbital, as between the atoms. Most metals' empty p shells aren't projected on, so their neighbours' counts and shares take in part of that weight.", "The empty d shell of Ba is projected on for the shares, and not for the counts.", "The d shell of Ba is wide enough to take in part of the neighbours' states, so its weight at the Fermi level can be too high.", "These states are calculated without spin–orbit coupling, which would split Ba 5p and Sn 5p."], "values": {"filled_shells": {"Ba 5p": {"electrons_per_atom": 5.9, "centre_eV": -13.14, "lower_mark_eV": -13.4, "upper_mark_eV": -11.7}, "Ni 3d": {"electrons_per_atom": 9.0, "centre_eV": -1.58, "lower_mark_eV": -2.5, "upper_mark_eV": -0.8}, "Ga 4s": {"electrons_per_atom": 1.5, "centre_eV": -6.22, "lower_mark_eV": -8.1, "upper_mark_eV": -2.4}, "Ga 4p": {"electrons_per_atom": 2.5, "centre_eV": -2.44, "lower_mark_eV": -7.1, "upper_mark_eV": -0.5}, "Sn 5s": {"electrons_per_atom": 1.5, "centre_eV": -7.43, "lower_mark_eV": -9.5, "upper_mark_eV": -2.8}, "Sn 5p": {"electrons_per_atom": 3.0, "centre_eV": -2.94, "lower_mark_eV": -7.2, "upper_mark_eV": -0.4}}, "states_at_the_fermi_level_per_eV_per_atom": 0.61, "mean_states_per_eV_per_atom_in_ranges_from_the_fermi_level": {"−1.5 to 0 eV": 1.59, "−0.3 to 0 eV": 0.75, "0 to 0.3 eV": 0.55, "0 to 1.5 eV": 0.52}, "shares_at_the_fermi_level_percent": {"Ni 3d": 42, "Ga 4p": 23, "Ba 5d": 14, "Sn 5p": 10, "Ga 4s": 3, "Sn 5s": 1, "the rest": 7}, "states_at_the_fermi_level_per_eV_per_atom_of_its_element": {"Ba 5d": 0.42, "Ni 3d": 0.65, "Ga 4s": 0.063, "Ga 4p": 0.47, "Sn 5s": 0.031, "Sn 5p": 0.6}}, "structure": {"cell": {"a": 4.377, "c": 10.37}, "sites": [["Ba", "2g", 0, 0.5, 0.2375], ["Ni", "1a", 0, 0, 0], ["Ni", "1b", 0.5, 0.5, 0], ["Ni", "2g", 0, 0.5, 0.6299], ["Ga", "1c", 0.5, 0.5, 0.5], ["Ga", "2g", 0, 0.5, 0.8961], ["Sn", "1d", 0, 0, 0.5]], "relaxed_in": "r²SCAN", "starting_structure": "a guess, made by putting other elements into a known structure and scaling its cell"}, "ground_state": {"method": "r²SCAN", "program": "our DFT code", "energy_above_hull_meV_per_atom": 205, "magnetic_order": "none"}, "notes_on_the_results": {"notes": ["Within 1.5 eV of the Fermi level the density of states, per eV and atom and averaged over about 0.1 eV, is highest (5.82) at −1.40 eV. It stays above half of that from −1.53 to −1.27 eV, which reaches beyond those 1.5 eV. Within 1.5 eV of the Fermi level it is lowest (0.41) at the upper end of that range."]}, "run_times": {"this_property": ["Our DFT code, r²SCAN single point with density of states, 2 runs (10 atoms, 256 k-points, 1,575-point k-mesh for the density of states): 33 to 37 s each on 16 vCPUs (AMD EPYC).", "Of these, the runs added for the analysis of the shells (methods run: r²SCAN) used 9.9 vCPU-minutes.", "Of these, the runs added for the analysis of the Fermi level (methods run: r²SCAN) used 8.8 vCPU-minutes.", "A calculation may also rest on runs that weren't added for it."]}}